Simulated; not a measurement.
{"formula": "Sr5Pd2Ga", "space_group": "I4/mcm", "property": "plasma frequency and Fermi velocity", "method": {"name": "r²SCAN", "program": "The DFT code and BoltzTraP2 26.3.1", "known_error": "In our tests on 28 metals, its plasma frequencies missed the measured ones by 13% in the median and were mostly too high, most of all in the magnets Fe and FeSn, at 1.7 and 2.6 times the measured."}, "notes": ["BoltzTraP2 interpolated the bands from 728 irreducible k-points. The sums over the Fermi surface are at 300 K, without spin–orbit coupling. The plasma frequency is Drude's, unscreened. All electrons are taken to have one mean free path λ, which isn't calculated. Correlations that make electrons heavier are left out."], "structure": {"cell": {"a": 8.258, "c": 15.275}, "sites": [["Sr", "4c", 0, 0, 0], ["Sr", "16l", 0.1721, 0.6721, 0.1389], ["Pd", "8h", 0.3809, 0.8809, 0], ["Ga", "4a", 0, 0, 0.25]], "relaxed_in": "r²SCAN", "starting_structure": "a guess, made by putting other elements into another crystal's structure, and relaxing or resizing it with learned potentials"}, "values": {"plasma_frequency_eV": 1.88, "rms_fermi_velocity_1e5_m_per_s": 3.79, "resistivity_times_mean_free_path_1e-16_ohm_m2": 55.2, "lowest_plasma_frequency_eV": 1.87, "highest_plasma_frequency_eV": 1.91, "resistivity_times_mean_free_path_along_best_axis_1e-16_ohm_m2": 53.5, "resistivity_times_mean_free_path_along_worst_axis_1e-16_ohm_m2": 56.1}, "ground_state": {"method": "r²SCAN", "program": "dft", "energy_above_hull_meV_per_atom": 0, "magnetic_order": "none"}, "notes_on_the_results": {"notes": ["The plasma frequency is 1.87 eV in the ab plane and 1.91 along c, with a root mean square of 1.88. On their own k-mesh, these sums have 0.31 states per eV and atom at the Fermi level.", "The resistivity times λ is 56.1 × 10⁻¹⁶ Ω m² in the ab plane and 53.5 along c, with a harmonic mean of 55.2."]}, "run_times": {"this_property": ["r²SCAN single point with band energies, 9 runs (16 atoms, 5×5×5 k-mesh): from 11 s (bands at 20 k-points) to 63 s (bands at 728 k-points) on 16 vCPUs (AMD EPYC), summing to 5.6 min.", "BoltzTraP2, band interpolation and Boltzmann transport, 5 runs (16 atoms): from 2 s (6 bands, 20 irreducible k-points) to 5 s (8 bands, 728 irreducible k-points) on 4 vCPUs (AMD EPYC), summing to 14 s.", "Together these used 91 vCPU-minutes."]}}